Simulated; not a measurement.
{"formula": "CmPSe4", "space_group": "P-1", "property": "magnetic ground state among collinear orders", "method": {"name": "r²SCAN+rVV10", "program": "dft", "known_error": "On compounds of Ce, Yb and the actinides in our tests, it told rightly whether a magnet has a net moment or is an antiferromagnet in 29 of 41, and gave moments to 30 of 43 that have no magnetic order."}, "notes": ["The moments are spins alone, and a site's is that within a sphere whose radius is about 0.4 of its atom's shortest bond.", "The values with spin–orbit coupling rest on a further run, with no atom moved and the spins started along c. All the others leave it out.", "Nearly all the compounds of Cm from which the hull is built are copies of like elements' compounds, so a missing competing phase is likelier than usual.", "The gap in r²SCAN+rVV10 is typically 20 to 30% too narrow, by our tests."], "caution": "Some of these results are doubtful; see the notes after them.", "structure": {"cell": {"a": 6.857, "b": 6.722, "c": 7.219, "alpha": 87.32, "beta": 86.64, "gamma": 84.91}, "sites": [["Cm", "2i", 0.2166, 0.2085, 0.0642], ["P", "2i", 0.2411, 0.6985, 0.2085], ["Se", "2i", 0.0216, 0.0911, 0.7333], ["Se", "2i", 0.2364, 0.6263, 0.9097], ["Se", "2i", 0.2561, 0.4339, 0.3906], ["Se", "2i", 0.4828, 0.8898, 0.2487]], "relaxed_in": "r²SCAN+rVV10", "starting_structure": "a guess, made by putting other elements into another crystal's structure, with its cell estimated from like compounds, by learned potentials and a fit to DFT's volumes"}, "values": {"magnetic_order": "antiferromagnetic", "kind_of_order_is_decided_in_this_method": true, "net_moment_μB_per_formula_unit": 0.0, "site_moments_μB": {"Cm": [6.76, -6.76]}, "with_spin_orbit": {"sizes_of_spin_moments_μB": {"Cm": 6.6}}, "without_it_on_the_same_k_points": {"sizes_of_spin_moments_μB": {"Cm": 6.76}}, "list_of_orders": [{"order": "the ground state's order (spins opposed in all of the Cm–Cm pairs at 4.42 Å, all at 4.66 Å, all at 4.79 Å and none at 7.22 Å)", "energy_meV_per_magnetic_atom": -2.5}, {"order": "spins opposed in all of the Cm–Cm pairs at 4.42 Å, all at 4.66 Å, all at 4.79 Å and all at 7.22 Å", "energy_meV_per_magnetic_atom": -2.5}, {"order": "spins opposed in all of the Cm–Cm pairs at 4.42 Å, none at 4.66 Å, all at 4.79 Å and none at 7.22 Å", "energy_meV_per_magnetic_atom": -2.3}, {"order": "spins opposed in all of the Cm–Cm pairs at 4.42 Å, none at 4.66 Å, all at 4.79 Å and all at 7.22 Å", "energy_meV_per_magnetic_atom": -2.2}, {"order": "parallel spins", "energy_meV_per_magnetic_atom": 0}]}, "ground_state": {"method": "r²SCAN+rVV10", "program": "dft", "energy_above_hull_meV_per_atom": 0}, "notes_on_the_results": {"notes": ["By their coarse meshes of k-points, the list's energies can be several meV off.", "Spins are opposed in all of the Cm–Cm pairs at 4.42 Å and in all at 4.66 Å. The spins form alternating (100) layers, 3.0 to 3.9 Å apart.", "This is the lowest state found from 21 collinear starts. The list's distances and energies, per Cm, are from rougher runs with fewer k-points, on the structure relaxed from parallel spins. With the full k-points, and relaxed only where that promised a gain, this state lies 2.5 meV per Cm below parallel spins. Relaxing this order promised next to no gain, so its structure is the one to which the parallel start relaxed. The list leaves out further states, from −1.9 up."]}}